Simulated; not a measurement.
{"series": "Adsorption of EtOH on NHx-ended silicon nitride, beyond DFT", "what_changes": "its form and face", "about": "These values are gathered from the members' own records, and the series may have further members that aren't given here. A pair of members is compared in the methods that have both. The methods disagree on it if two put it in opposite orders, each by more than any stated margin, and it's otherwise too close to tell if one is within that margin. Signs are counted likewise. A percentage is null where the mean size is within the margin. Agreement between methods doesn't show that they're right.", "quantities": [{"quantity": "adsorption energy, in eV", "methods_and_checks": ["Plane-wave PAW DFT, with one adsorbate in a periodic slab's cell. A learned potential proposed the poses, r²SCAN+rVV10 relaxed the best, and the other functionals took its lowest structure, which they relaxed again on metals and left as it was elsewhere, so another form may be lower in them. Each value is for the lowest structure found in which the adsorbate stays whole, counted from the clean slab and the free adsorbate, and is negative for binding. A member that reacted in every start, or in effect in its lowest structure, is missing. Reactions weren't searched for and no barrier was calculated, so a member with no remark on a lower product may be only metastable too. Members can also differ in their cell, as each one's coverage shows, and unlike surfaces in their slab's thickness and in how fully they're ended. The methods beyond DFT are single points on r²SCAN+rVV10's structures. The RPA takes the whole slab and PBEsol's orbitals, and rSE adds renormalised single excitations. A CCSD(T)-corrected value is RPA+rSE's on the slab, or failing that r²SCAN+rVV10's, plus CCSD(T)'s difference from it on a capped cluster."], "members": [{"member": "β-Si₃N₄(0001) with 6.0 NH₂ and 6.0 NH per nm²", "note": "0.7 per nm²; hydrogen-bonded; in r²SCAN+rVV10 its class is unchecked against measurements; in CCSD(T) its class is unchecked against measurements", "CCSD(T)-corrected": -0.49, "RPA+rSE": -0.53, "RPA": -0.42, "r²SCAN+rVV10": -0.57, "rev-vdW-DF2": -0.52, "RPBE-D3": -0.58, "HSE06-D3": -0.55, "ωB97M-V": -0.54}, {"member": "amorphous Si₃N₄ with 4.3 NH₂ and 4.3 NH per nm²", "note": "0.9 per nm²; hydrogen-bonded; counted from a metastable form of the clean slab; in r²SCAN+rVV10 its class is unchecked against measurements; in CCSD(T) its class is unchecked against measurements", "CCSD(T)-corrected": -0.73, "RPA+rSE": -0.79, "RPA": -0.64, "r²SCAN+rVV10": -0.84, "rev-vdW-DF2": -0.78, "RPBE-D3": -0.81, "HSE06-D3": -0.83, "ωB97M-V": -0.83}], "agreement": {"margin": 0.05, "all methods": {"on_each_member's_sign": {"agree": 2, "disagree": 0}, "on_each_pair's_order": {"agree": 1, "disagree": 0}}, "RPA+rSE against CCSD(T)-corrected": {"on_each_member's_sign": {"agree": 2, "disagree": 0}, "on_each_pair's_order": {"agree": 1, "disagree": 0}, "mean_difference": -0.05, "mean_absolute_difference_as_percent_of_the_mean_size": 8.2, "mean_absolute_difference_in_changes_between_members_as_percent_of_their_mean_size": 8.3}, "RPA against CCSD(T)-corrected": {"on_each_member's_sign": {"agree": 2, "disagree": 0}, "on_each_pair's_order": {"agree": 1, "disagree": 0}, "mean_difference": 0.08, "mean_absolute_difference_as_percent_of_the_mean_size": 13.1, "mean_absolute_difference_in_changes_between_members_as_percent_of_their_mean_size": 8.3}, "r²SCAN+rVV10 against CCSD(T)-corrected": {"on_each_member's_sign": {"agree": 2, "disagree": 0}, "on_each_pair's_order": {"agree": 1, "disagree": 0}, "mean_difference": -0.095, "mean_absolute_difference_as_percent_of_the_mean_size": 15.6, "mean_absolute_difference_in_changes_between_members_as_percent_of_their_mean_size": 12.5}, "rev-vdW-DF2 against CCSD(T)-corrected": {"on_each_member's_sign": {"agree": 2, "disagree": 0}, "on_each_pair's_order": {"agree": 1, "disagree": 0}, "mean_difference": -0.04, "mean_absolute_difference_as_percent_of_the_mean_size": 6.6, "mean_absolute_difference_in_changes_between_members_as_percent_of_their_mean_size": 8.3}, "RPBE-D3 against CCSD(T)-corrected": {"on_each_member's_sign": {"agree": 2, "disagree": 0}, "on_each_pair's_order": {"agree": 1, "disagree": 0}, "mean_difference": -0.085, "mean_absolute_difference_as_percent_of_the_mean_size": 13.9, "mean_absolute_difference_in_changes_between_members_as_percent_of_their_mean_size": 4.2}, "HSE06-D3 against CCSD(T)-corrected": {"on_each_member's_sign": {"agree": 2, "disagree": 0}, "on_each_pair's_order": {"agree": 1, "disagree": 0}, "mean_difference": -0.08, "mean_absolute_difference_as_percent_of_the_mean_size": 13.1, "mean_absolute_difference_in_changes_between_members_as_percent_of_their_mean_size": 16.7}, "ωB97M-V against CCSD(T)-corrected": {"on_each_member's_sign": {"agree": 2, "disagree": 0}, "on_each_pair's_order": {"agree": 1, "disagree": 0}, "mean_difference": -0.075, "mean_absolute_difference_as_percent_of_the_mean_size": 12.3, "mean_absolute_difference_in_changes_between_members_as_percent_of_their_mean_size": 20.8}}}]}